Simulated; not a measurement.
{"material": "amorphous Mg₄₂Al₃₃Si₂₅ oxide", "family": "silicate, aluminate and oxynitride glasses", "design": {"Al": 33, "Mg": 42, "Sr": 0, "La": 0, "Y": 0, "Sc": 0, "Ta": 0, "Ti": 0, "nitrogen": 0}, "nominal_atomic_percent": {"Mg": 17.39, "Al": 13.66, "Si": 10.35, "O": 58.59}, "method": "One small cell of this glass, which a learned potential quenched from the melt. r²SCAN in the DFT code relaxed the atoms without spin, in a cell whose volume the potential had set, and HSE06 was run on the result. A gap lies between a cell's highest filled and lowest empty levels at Γ, so tail and defect states count. The formation energy is from the elements' crystals and O₂ and N₂ molecules, with no correction. The quench is many orders of magnitude faster than any real melt's, and the glass has no hydrogen or pores, so a deposited film may be denser or lighter. This composition may crystallise or unmix when it is really melted.", "check_against_measurements": "None of these values has been checked against measurements.", "atoms_in_the_cell": {"Al": 10, "Mg": 14, "O": 45, "Si": 8}, "shows_crystalline_order": false, "formation_energy_ev_per_atom": -2.975, "r2scan_gap_ev": 4.111, "hse06_gap_ev": 5.171, "relaxation": {"converged": true, "steps": 5, "energy_change_ev": -0.044, "largest_force_left_ev_per_angstrom": 0.047}, "structure_from_the_learned_potential": {"cubic_cell_side_angstrom": 9.789, "positions_angstrom": {"Al": [[9.482, 0.554, 0.608], [6.34, 4.613, 5.127], [4.713, 3.398, 9.149], [7.605, 7.739, 9.628], [2.321, 3.471, 5.871], [2.611, 6.745, 6.004], [0.411, 7.604, 8.097], [8.261, 9.504, 7.221], [1.154, 1.937, 3.297], [9.302, 7.235, 5.068]], "Mg": [[8.677, 9.104, 2.89], [6.929, 1.852, 5.288], [9.768, 5.401, 0.305], [2.291, 4.601, 2.686], [6.706, 1.159, 9.458], [6.342, 8.676, 4.987], [9.159, 2.656, 7.863], [4.207, 7.074, 2.946], [3.917, 1.706, 4.506], [5.256, 3.578, 2.669], [4.935, 8.632, 9.322], [5.237, 5.711, 0.613], [1.972, 9.759, 8.396], [8.871, 2.96, 1.903]], "O": [[8.42, 1.912, 0.13], [9.626, 5.492, 4.781], [5.931, 5.95, 6.156], [0.572, 3.354, 6.31], [5.448, 3.155, 4.765], [1.348, 3.059, 1.76], [4.1, 5.201, 2.468], [3.957, 7.335, 0.795], [9.761, 0.965, 2.317], [5.982, 7.006, 8.729], [8.071, 8.284, 5.94], [6.646, 5.084, 3.439], [7.09, 0.437, 3.55], [4.65, 4.951, 8.379], [2.353, 3.061, 4.122], [2.855, 5.072, 5.86], [5.447, 2.107, 8.164], [8.705, 8.793, 0.891], [2.081, 8.467, 2.063], [7.133, 9.197, 8.562], [2.208, 0.539, 3.931], [5.831, 9.759, 0.996], [0.506, 3.741, 9.171], [1.767, 7.911, 9.231], [8.705, 4.95, 1.862], [1.603, 5.974, 1.268], [0.929, 7.174, 6.48], [8.112, 7.224, 3.531], [5.337, 0.553, 5.912], [8.109, 1.376, 6.784], [5.162, 8.665, 3.384], [4.793, 1.551, 2.782], [1.216, 1.211, 9.651], [7.823, 3.828, 5.742], [5.728, 3.698, 0.733], [8.937, 6.727, 8.91], [3.881, 7.246, 7.131], [0.382, 8.473, 4.107], [0.088, 9.326, 7.915], [6.887, 6.722, 1.265], [3.872, 0.066, 8.176], [2.832, 7.614, 4.417], [9.466, 2.921, 3.883], [3.269, 2.059, 6.51], [3.092, 2.973, 9.5]], "Si": [[2.325, 7.36, 0.872], [4.499, 1.176, 7.181], [1.895, 8.754, 3.668], [1.586, 2.798, 0.144], [5.702, 0.226, 2.603], [9.342, 3.961, 5.148], [7.655, 6.006, 2.54], [5.114, 6.258, 7.529]]}}, "structure_relaxed_by_dft": {"cubic_cell_side_angstrom": 9.789, "positions_angstrom": {"Al": [[9.474, 0.561, 0.607], [6.34, 4.609, 5.124], [4.737, 3.389, 9.156], [7.607, 7.738, 9.646], [2.313, 3.478, 5.845], [2.601, 6.733, 6.015], [0.399, 7.603, 8.1], [8.259, 9.514, 7.226], [1.157, 1.939, 3.287], [9.286, 7.237, 5.067]], "Mg": [[8.673, 9.111, 2.882], [6.931, 1.87, 5.311], [9.787, 5.39, 0.307], [2.299, 4.607, 2.668], [6.704, 1.157, 9.461], [6.372, 8.7, 4.957], [9.168, 2.653, 7.884], [4.2, 7.077, 2.946], [3.925, 1.703, 4.493], [5.249, 3.583, 2.674], [4.928, 8.622, 9.316], [5.242, 5.703, 0.616], [1.969, 9.757, 8.411], [8.857, 2.974, 1.905]], "O": [[8.414, 1.916, 0.133], [9.615, 5.496, 4.778], [5.923, 5.94, 6.159], [0.571, 3.357, 6.302], [5.452, 3.156, 4.753], [1.334, 3.072, 1.75], [4.11, 5.208, 2.466], [3.951, 7.337, 0.792], [9.753, 0.969, 2.319], [5.981, 7.004, 8.727], [8.068, 8.293, 5.952], [6.654, 5.074, 3.435], [7.082, 0.435, 3.545], [4.653, 4.94, 8.384], [2.364, 3.06, 4.1], [2.86, 5.069, 5.839], [5.444, 2.096, 8.156], [8.717, 8.798, 0.897], [2.081, 8.452, 2.072], [7.153, 9.202, 8.574], [2.21, 0.535, 3.928], [5.845, 9.741, 0.999], [0.536, 3.741, 9.152], [1.762, 7.906, 9.23], [8.713, 4.961, 1.861], [1.621, 5.967, 1.26], [0.922, 7.165, 6.49], [8.087, 7.239, 3.534], [5.333, 0.573, 5.899], [8.111, 1.385, 6.805], [5.162, 8.661, 3.38], [4.796, 1.549, 2.765], [1.205, 1.219, 9.652], [7.821, 3.824, 5.747], [5.746, 3.684, 0.741], [8.939, 6.72, 8.919], [3.871, 7.225, 7.147], [0.366, 8.486, 4.113], [0.088, 9.327, 7.916], [6.888, 6.716, 1.275], [3.861, 0.065, 8.162], [2.812, 7.613, 4.425], [9.459, 2.929, 3.879], [3.269, 2.072, 6.495], [3.115, 2.968, 9.534]], "Si": [[2.326, 7.356, 0.867], [4.49, 1.179, 7.17], [1.884, 8.751, 3.672], [1.605, 2.796, 0.148], [5.691, 0.22, 2.598], [9.332, 3.963, 5.148], [7.657, 6.005, 2.547], [5.114, 6.249, 7.536]]}}, "run_times": ["a learned potential's quench at 7 K/ps in LAMMPS, 4 melts to a run, 4 runs (396 atoms): 4,157 to 4,223 s each on 4 vCPUs (AMD EPYC).", "a learned potential's quench of 6 small cells in LAMMPS (77 atoms): 293 s on 4 vCPUs (AMD EPYC).", "r²SCAN relaxation, 6 runs (77 to 82 atoms): 19 to 40 s each on 16 vCPUs (Intel Xeon).", "r²SCAN single point, 6 runs (77 to 82 atoms): 8 to 19 s each on 16 vCPUs (Intel Xeon).", "HSE06 single point, 6 runs (77 to 82 atoms): 20 to 64 s each on 16 vCPUs (Intel Xeon)."]}